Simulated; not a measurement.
{"reaction": "Ru(EtCp)2 + SiH4 → Ru(EtCp)(SiH3) + EtCpH", "what": "Silylation in the gas: the SiH3 of SiH4 takes the place of EtCp on Ru, and that leaves with its H.", "abbreviations": {"EtCpH": "1-ethylcyclopentadiene, C7H10", "EtCp": "ethylcyclopentadienyl, C7H9"}, "about": "One reaction of two uncharged molecules in the gas. The first is a precursor for atomic layer or chemical vapour deposition, a fragment of one or the product of its earlier exchanges, and the other a co-reactant, etchant, by-product or radical that it may meet. Such reactions run where doses overlap, and are only analogues of those on a surface. The reaction was listed by rule, so the same pair may react faster in another way, and its molecules may never have been made. Each is taken as a monomer, though some, such as BH3 and many of Al's, dimerise. Formulas show which atoms are joined, and no multiple bonds.", "method": {"program": "PySCF 2.15.1, in Gaussian basis sets with density fitting. Elements beyond Kr have scalar-relativistic core potentials, and lighter ones no relativity.", "search": "The learned potential OrbMol-v2 searched each molecule's shapes, conformers and spins. It sought the path from random guesses with the bonds half made, and by drawing the free molecules together, and followed each saddle down on both sides. Isomers of one complex are taken to interconvert freely.", "structures": "The lowest few forms of each molecule and the lowest path's saddles were relaxed in ωB97X-D3(BJ), in def2-TZVP with def2-SVP on C and H. So were that path's intermediates, and the reactants' complex and the deepest one where the potential binds them by over 34 kJ/mol, in one whole spin. That functional also gave the harmonic vibrations (by finite differences), the dipoles, the Mayer bond orders and the Hirshfeld charges, whose free atoms are spherical, spin-restricted Hartree–Fock ones.", "energies": "Single points on those structures in def2-TZVPD, with no counterpoise correction. ωB97M-V is the main method, and each molecule has the spin that is lowest in it. Open shells are unrestricted, and so is a singlet saddle, pair's complex or molecule with a partly filled d shell, where ωB97X-D3(BJ) finds that lower. Those states were tested for stability only in that functional, from which the others start. The d⁰ molecules of Cr, Ru and Os were tested too, unless a doubt says otherwise, but are taken as open shells only where all four functionals prefer that by 8 kJ/mol or more, since exact exchange favours it. Other singlet molecules are restricted and untested. r²SCAN has no exact exchange, and usually puts barriers too low. Spin–orbit coupling is left out, but for the levels of free O, OH and halogen atoms, which are from separate first-order PBE0 runs in our DFT code.", "thermal_terms": "Ideal gases at 1 bar, of rigid rotors with unscaled harmonic vibrations, each in one conformer. The entropy of modes under about 100 cm⁻¹ is damped by Grimme's formula. All the methods share these terms.", "rates": "Transition-state theory from the free reactants over each saddle, with Eckart's tunnelling. That is in series with their meeting, as hard spheres 5 Å across, and with the products' parting, by detailed balance with such a meeting (or for a single product, with its falling apart at kT/h). They're forward rates, in the limit of high pressure, with any complex in a steady state. An error of 10 kJ/mol changes one eightfold at 300 °C. The shared entropies' error can be tenfold too, and isn't in the spread."}, "known_errors": ["Against measurements on small molecules, ωB97M-V missed three of our five marks. Its reaction enthalpies are off by 7 kJ/mol on average (8%) in 27 cases with no transition metal, which passed, and by 20 (24%) in 14 with one, which missed. Its 16 rates of abstraction are off threefold on average, which passed. Its 12 other rates are off twentyfold, and their changes between like cases by 106%, which missed. The worst are its only two of transition metals: Ti(NMe2)4 with NH3 is ten million times too slow, for no known reason, and Fe(CO)4 with H2, which changes spin, 20,000 times too fast. Its 20 activation energies are off by 7 kJ/mol (42%), which missed. In that order CCSD(T), which lacks that Ti case, is off by 6%, 16%, elevenfold, eightfold and 21%. Four more cases have no calculated rate. Nearly all the rates are of silanes and germanes, and none is of Mo, W, Ru, Rh or Ir, nor of an exchange between centres, a silylation, an addition to an oxo or a transfer of O.", "In 47 random cases with a rate, most of them small, a separate search from other random starts gave one over ten times higher in 1 (2%), by 300,000 times, and over ten times lower in 2.", "DFT refines only the potential's lowest saddle for a stage, unless that fails. "], "molecules": {"Ru(EtCp)2": {"spin": "singlet", "reacting_bonds": ["Ru–C 2.16 Å, order 0.49; summed over that group's 5 donor atoms, 2.42"], "charges_e": ["Ru +0.30"], "dipole_D": 0.2, "symmetry_number": 2}, "SiH4": {"spin": "singlet", "reacting_bonds": ["H–Si 1.48 Å, order 0.96"], "dipole_D": 0.0, "symmetry_number": 12}, "Ru(EtCp)(SiH3)": {"spin": "singlet", "reacting_bonds": ["Ru–Si 2.24 Å, order 1.09"], "charges_e": ["Ru +0.20"], "dipole_D": 1.65, "symmetry_number": 1}, "EtCpH": {"spin": "singlet", "reacting_bonds": ["H–C 1.11 Å, order 0.92"], "dipole_D": 0.76, "symmetry_number": 1}}, "reaction_enthalpy_at_298_K_kJ_mol": {"ωB97M-V": 300.8, "PW6B95-D3(BJ)": 299.3, "PBE0-D3(BJ)": 289.1, "r²SCAN-D4": 284.7, "range": "16.1 kJ/mol, 5% of their mean size", "signs": "agree"}, "of_which_zero_point_kJ_mol": -1.1, "reaction_entropy_at_298_K_J_mol_K": 68.2, "ωB97M-V_reaction_free_energy_at_1_bar_kJ_mol": {"100 °C": 275.2, "200 °C": 268.0, "300 °C": 260.8, "400 °C": 253.5}, "paths": [{"whole_spin": "singlet", "tries": 112, "path": "The lowest found. A lower one may exist.", "stages": [{"saddle_between": "the reactants' complex and an intermediate that of the reacting bonds has only the old Ru–C and the new Ru–Si, by descents on the potential, whose saddle is like this one", "imaginary_mode_cm-1": "210i", "enthalpy_over_the_free_reactants_at_298_K_kJ_mol": {"ωB97M-V": 147.3, "PW6B95-D3(BJ)": 139.7, "PBE0-D3(BJ)": 138.3, "r²SCAN-D4": 135.4, "range": "11.9 kJ/mol, 8% of their mean size", "signs": "agree"}, "of_which_zero_point_kJ_mol": 4.4, "entropy_at_298_K_J_mol_K": -146.5, "parting": ["Ru–C 2.15 Å, order 0.45; summed over that group's 5 donor atoms, 1.69", "H–Si 1.52 Å, order 0.75"], "forming": ["Ru–Si 2.90 Å, order 0.26", "H–C 2.81 Å, order 0.00"], "other_bonds_between_the_two": ["Ru–H 1.98 Å, order 0.19"], "charge_on_the_first_reactants_atoms_e": 0.08, "structure_Å": "Ru 0.00 0.00 0.00; C -1.13 -3.07 1.89; H -1.53 -4.10 1.92; H -1.06 -2.72 2.94; H -1.86 -2.43 1.38; C 0.22 -3.03 1.19; H 0.13 -3.45 0.18; H 0.94 -3.68 1.73; C 0.82 -1.65 1.08; C 1.72 -1.21 0.05; H 2.07 -1.82 -0.78; C 2.11 0.14 0.33; H 2.79 0.75 -0.26; C 1.45 0.54 1.53; H 1.53 1.52 2.01; C 0.66 -0.56 1.99; H 0.06 -0.58 2.90; C -3.52 3.21 -1.68; H -3.70 4.29 -1.66; H -4.06 2.77 -0.82; H -3.97 2.80 -2.60; C -2.03 2.89 -1.62; H -1.60 3.32 -0.68; H -1.50 3.41 -2.44; C -1.70 1.43 -1.67; C -0.41 0.88 -2.07; H 0.36 1.44 -2.59; C -0.50 -0.55 -2.02; H 0.20 -1.26 -2.45; C -1.69 -0.85 -1.29; H -2.07 -1.85 -1.10; C -2.47 0.38 -1.20; H -3.46 0.45 -0.75; Si -1.96 1.23 1.75; H -0.87 1.61 0.76; H -2.54 -0.13 1.86; H -3.07 2.16 1.41; H -1.42 1.60 3.09"}, {"saddle_between": "an intermediate that of the reacting bonds has only the old Ru–C and the new Ru–Si and the products' complex, by descents on the potential, whose saddle is like this one", "imaginary_mode_cm-1": "767i", "enthalpy_over_the_free_reactants_at_298_K_kJ_mol": {"ωB97M-V": 151.2, "PW6B95-D3(BJ)": 151.9, "PBE0-D3(BJ)": 135.0, "r²SCAN-D4": 131.6, "range": "20.3 kJ/mol, 14% of their mean size", "signs": "agree"}, "of_which_zero_point_kJ_mol": 2.5, "entropy_at_298_K_J_mol_K": -151.4, "parting": ["Ru–C 2.05 Å, order 0.60; summed over that group's 5 donor atoms, 1.69", "H–Si 2.36 Å, order 0.13"], "forming": ["Ru–Si 2.36 Å, order 0.83", "H–C 1.60 Å, order 0.37"], "other_bonds_between_the_two": ["Ru–H 1.65 Å, order 0.51"], "charge_on_the_first_reactants_atoms_e": 0.22, "structure_Å": "Ru 0.00 0.00 0.00; C 4.72 -1.23 -2.25; H 5.46 -1.21 -1.43; H 4.18 -2.19 -2.19; H 5.27 -1.22 -3.20; C 3.76 -0.05 -2.14; H 4.31 0.90 -2.29; H 3.03 -0.10 -2.97; C 3.01 0.01 -0.85; C 2.93 -0.90 0.15; H 3.46 -1.84 0.21; C 1.88 -0.46 1.12; H 1.80 -0.89 2.12; C 1.62 0.93 0.84; H 1.35 1.73 1.53; C 1.96 1.05 -0.56; H 1.94 2.01 -1.09; C -1.26 -2.69 2.36; H -0.19 -2.60 2.10; H -1.45 -2.07 3.26; H -1.46 -3.74 2.63; C -2.13 -2.25 1.19; H -3.20 -2.34 1.46; H -1.97 -2.93 0.33; C -1.88 -0.84 0.73; C -1.54 0.28 1.56; H -1.32 0.24 2.62; C -1.54 1.46 0.76; H -1.31 2.47 1.10; C -1.87 1.08 -0.58; H -1.94 1.75 -1.44; C -2.08 -0.32 -0.60; H -2.37 -0.91 -1.47; Si 0.51 -2.06 -1.04; H 1.50 -2.05 -2.16; H -0.71 -2.65 -1.68; H 0.98 -3.14 -0.12; H 0.86 0.25 -1.38"}], "lowest_complexes_found": [{"what": "the products' complex", "enthalpy_over_the_free_reactants_at_298_K_kJ_mol": {"ωB97M-V": 46.0, "PW6B95-D3(BJ)": 45.2, "PBE0-D3(BJ)": 30.8, "r²SCAN-D4": 33.8, "range": "15.2 kJ/mol, 39% of their mean size", "signs": "agree"}, "entropy_at_298_K_J_mol_K": -155.8, "parting": ["Ru–C 2.11 Å, order 0.55; summed over that group's 5 donor atoms, 2.31", "H–Si 2.49 Å, order 0.00"], "forming": ["Ru–Si 2.38 Å, order 0.81", "H–C 1.10 Å, order 0.93"], "other_bonds_between_the_two": ["C–Si 2.96 Å, order 0.12"], "charge_on_the_first_reactants_atoms_e": 0.16}, {"what": "an intermediate that of the reacting bonds has only the old Ru–C and the new Ru–Si", "enthalpy_over_the_free_reactants_at_298_K_kJ_mol": {"ωB97M-V": 111.4, "PW6B95-D3(BJ)": 114.6, "PBE0-D3(BJ)": 98.4, "r²SCAN-D4": 83.5, "range": "31.1 kJ/mol, 30% of their mean size", "signs": "agree"}, "entropy_at_298_K_J_mol_K": -138.6, "parting": ["Ru–C 2.16 Å, order 0.46; summed over that group's 5 donor atoms, 2.08", "H–Si 2.16 Å, order 0.17"], "forming": ["Ru–Si 2.34 Å, order 0.88", "H–C 2.67 Å, order 0.02"], "other_bonds_between_the_two": ["Ru–H 1.58 Å, order 0.74"], "charge_on_the_first_reactants_atoms_e": 0.23}]}], "rates": {"°C": [100, 200, 300, 400], "log10_rate_constant_cm3_per_molecule_and_s": {"ωB97M-V": [-48.1, -39.1, -33.2, -29.1], "PW6B95-D3(BJ)": [-47.9, -38.9, -33.1, -29.0], "PBE0-D3(BJ)": [-46.4, -37.8, -32.2, -28.2], "r²SCAN-D4": [-45.8, -37.3, -31.8, -27.9], "range": [2.3, 1.8, 1.4, 1.2]}, "ωB97M-V_log10_chance_per_collision": [-38.7, -29.8, -24.0, -19.9], "ωB97M-V_limited_at_300_°C_by": "the products' parting, so this is only a ceiling, and the need to line up can make the real rate far lower", "ωB97M-V_tunnelling_factor_at_the_highest_saddle": [1.0, 1.0, 1.0, 1.0]}, "notes_on_the_results": {"doubts": ["In the product an atom bridges the metal and a Si (Si–H 1.82 Å, order 0.48), which its formula doesn't show."]}, "run_times": ["search over shapes, conformers and spins, with the learned potential OrbMol-v2 (33 atoms): 310 s on 16 vCPUs (AMD EPYC).", "ωB97X-D3(BJ) relaxations and vibrations, and single points in four functionals, in PySCF (33 atoms): 4,807 s on 16 vCPUs (AMD EPYC).", "search over shapes, conformers and spins, with the learned potential OrbMol-v2, 3 runs (5 to 21 atoms): 13 to 120 s each on 4 vCPUs (AMD EPYC, Intel Xeon).", "ωB97X-D3(BJ) relaxations and vibrations, and single points in four functionals, in PySCF, 2 runs (5 to 17 atoms): 24 to 633 s each on 4 vCPUs (AMD EPYC).", "ωB97X-D3(BJ) relaxations and vibrations, and single points in four functionals, in PySCF (21 atoms): 2,670 s on 8 vCPUs (AMD EPYC).", "search for a reaction's path, with the learned potential OrbMol-v2 (38 atoms): 1,698 s on 16 vCPUs (Intel Xeon).", "ωB97X-D3(BJ) saddle search and vibrations, and single points in four functionals, in PySCF, 2 runs (38 atoms): 6,745 to 8,707 s each on 16 vCPUs (AMD EPYC, Intel Xeon).", "ωB97X-D3(BJ) relaxation of a complex, its vibrations, and single points in four functionals, in PySCF, 2 runs (38 atoms): 6,913 to 9,189 s each on 16 vCPUs (AMD EPYC)."]}